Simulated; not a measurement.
{"series": "Adsorption of ethyl compounds, EtX, on TiN(111), with a full layer of NH in the places of the next N", "what_changes": "the head group X", "about": "These values are gathered from the members' own records, and the series may have further members that aren't given here. A pair of members is compared in the methods that have both. The methods disagree on it if two put it in opposite orders, each by more than any stated margin, and it's otherwise too close to tell if one is within that margin. Signs are counted likewise. A percentage is null where the mean size is within the margin. Agreement between methods doesn't show that they're right.", "quantities": [{"quantity": "adsorption energy, in eV", "methods_and_checks": ["Plane-wave PAW DFT, with one adsorbate in a periodic slab's cell. A learned potential proposed the poses, r²SCAN+rVV10 relaxed the best, and the other functionals took its lowest structure, which they relaxed again on metals and left as it was elsewhere, so another form may be lower in them. Each value is for the lowest structure found in which the adsorbate stays whole, counted from the clean slab and the free adsorbate, and is negative for binding. A member that reacted in every start, or in effect in its lowest structure, is missing. Reactions weren't searched for and no barrier was calculated, so a member with no remark on a lower product may be only metastable too. Members can also differ in their cell, as each one's coverage shows, and unlike surfaces in their slab's thickness and in how fully they're ended."], "members": [{"member": "C2H6", "note": "1.1 per nm²; no bond to the surface; its class is unchecked against measurements", "r²SCAN+rVV10": -0.23, "rev-vdW-DF2": -0.2, "vdW-DF2": -0.22}, {"member": "EtNH2", "note": "1.1 per nm²; hydrogen-bonded; its class is unchecked against measurements", "r²SCAN+rVV10": -0.4, "rev-vdW-DF2": -0.34, "vdW-DF2": -0.34}, {"member": "EtOH", "note": "1.1 per nm²; hydrogen-bonded; its class is unchecked against measurements", "r²SCAN+rVV10": -0.49, "rev-vdW-DF2": -0.4, "vdW-DF2": -0.36}, {"member": "EtSH", "note": "1.1 per nm²; no bond to the surface; its class is unchecked against measurements", "r²SCAN+rVV10": -0.43, "rev-vdW-DF2": -0.37, "vdW-DF2": -0.36}, {"member": "EtCOOH", "note": "1.1 per nm²; hydrogen-bonded; its class is unchecked against measurements", "r²SCAN+rVV10": -0.58, "rev-vdW-DF2": -0.49, "vdW-DF2": -0.39}, {"member": "EtI", "note": "1.1 per nm²; no bond to the surface; its class is unchecked against measurements", "r²SCAN+rVV10": -0.44, "rev-vdW-DF2": -0.38, "vdW-DF2": -0.39}], "agreement": {"margin": 0.05, "all methods": {"on_each_member's_sign": {"agree": 6, "disagree": 0}, "on_each_pair's_order": {"agree": 5, "disagree": 0, "too_close_to_tell": 10}}, "rev-vdW-DF2 against r²SCAN+rVV10": {"on_each_member's_sign": {"agree": 6, "disagree": 0}, "on_each_pair's_order": {"agree": 10, "disagree": 0, "too_close_to_tell": 5}, "mean_difference": 0.065, "mean_absolute_difference_as_percent_of_the_mean_size": 15.2, "mean_absolute_difference_in_changes_between_members_as_percent_of_their_mean_size": 19.2}, "vdW-DF2 against r²SCAN+rVV10": {"on_each_member's_sign": {"agree": 6, "disagree": 0}, "on_each_pair's_order": {"agree": 5, "disagree": 0, "too_close_to_tell": 10}, "mean_difference": 0.085, "mean_absolute_difference_as_percent_of_the_mean_size": 19.8, "mean_absolute_difference_in_changes_between_members_as_percent_of_their_mean_size": 56.7}}}]}